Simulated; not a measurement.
{"formula": "FrRb4Au5", "space_group": "P4/mmm", "property": "Bader charges", "method": {"name": "r²SCAN, with Bader's analysis of the density", "program": "our DFT code", "known_error": "In our tests on over 100 crystals, our DFT code's and VASP's mean charges of an element differed by 0.01 e in the median, and by about 0.3 e at most, in perchlorates, where our DFT code's match a calculation with all the electrons."}, "notes": ["A Bader charge is not an oxidation state: in a salt it's usually smaller, and in an alloy it also counts how the atoms share the space.", "Our own script averages the atoms' charges, and gives any maximum of the density on a bond between two like atoms of a non-metal or metalloid to those atoms.", "The values leave out spin–orbit coupling.", "The remaining notes are on the crystal's structure and ground state.", "Nearly all the compounds of Fr from which the hull is built are copies of like elements' compounds, so a missing competing phase is likelier than usual.", "In an intermetallic compound, boride, carbide or silicide of a transition metal, the gap in r²SCAN can be too wide as well as too narrow."], "structure": {"cell": {"a": 4.152, "c": 20.67}, "sites": [["Fr", "1a", 0, 0, 0], ["Rb", "2g", 0, 0, 0.2065], ["Rb", "2g", 0, 0, 0.402], ["Au", "1d", 0.5, 0.5, 0.5], ["Au", "2h", 0.5, 0.5, 0.111], ["Au", "2h", 0.5, 0.5, 0.3039]], "relaxed_in": "r²SCAN", "starting_structure": "a guess, made by putting other elements into another crystal's structure, with its cell estimated from like compounds, by learned potentials and a fit to DFT's volumes"}, "values": {"mean_charges_e": {"Fr": 0.77, "Rb": 0.78, "Au": -0.78}, "mean_basin_volumes_Å3": {"Fr": 38.4, "Rb": 27.2, "Au": 41.8}}, "ground_state": {"method": "r²SCAN", "program": "our DFT code", "energy_above_hull_meV_per_atom": 23, "magnetic_order": "none"}, "run_times": {"this_property": ["Our DFT code, r²SCAN single point with Bader charges (10 atoms, 128 k-points): 34 s on 4 vCPUs (Intel Xeon)."]}}